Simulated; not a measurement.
{"reaction": "Ir(C2H4)2Cp + N2H4 → Ir(NH2NH)(C2H4)2 + CpH", "what": "Protolysis in the gas: the NH2NH of N2H4 takes the place of Cp on Ir, and that leaves with its H.", "abbreviations": {"CpH": "cyclopentadiene, C5H6", "Cp": "cyclopentadienyl, C5H5"}, "about": "One reaction of two uncharged molecules in the gas. The first is a precursor for atomic layer or chemical vapour deposition, a fragment of one or the product of its earlier exchanges, and the other a co-reactant, etchant, by-product or radical that it may meet. Such reactions run where doses overlap, and are only analogues of those on a surface. The reaction was listed by rule, so the same pair may react faster in another way, and its molecules may never have been made. Each is taken as a monomer, though some, such as BH3 and many of Al's, dimerise. Formulas show which atoms are joined, and no multiple bonds.", "method": {"program": "PySCF 2.15.1, in Gaussian basis sets with density fitting. Elements beyond Kr have scalar-relativistic core potentials, and lighter ones no relativity.", "search": "The learned potential OrbMol-v2 searched each molecule's shapes, conformers and spins. It sought the path from random guesses with the bonds half made, and by drawing the free molecules together, and followed each saddle down on both sides. Isomers of one complex are taken to interconvert freely.", "structures": "The lowest few forms of each molecule and the lowest path's saddles were relaxed in ωB97X-D3(BJ), in def2-TZVP with def2-SVP on C and H. So were that path's intermediates, and the reactants' complex and the deepest one where the potential binds them by over 34 kJ/mol, in one whole spin. That functional also gave the harmonic vibrations (by finite differences), the dipoles, the Mayer bond orders and the Hirshfeld charges, whose free atoms are spherical, spin-restricted Hartree–Fock ones.", "energies": "Single points on those structures in def2-TZVPD, with no counterpoise correction. ωB97M-V is the main method, and each molecule has the spin that is lowest in it. Open shells are unrestricted, and so is a singlet saddle, pair's complex or molecule with a partly filled d shell, where ωB97X-D3(BJ) finds that lower. Those states were tested for stability only in that functional, from which the others start. The d⁰ molecules of Cr, Ru and Os were tested too, unless a doubt says otherwise, but are taken as open shells only where all four functionals prefer that by 8 kJ/mol or more, since exact exchange favours it. Other singlet molecules are restricted and untested. r²SCAN has no exact exchange, and usually puts barriers too low. Spin–orbit coupling is left out, but for the levels of free O, OH and halogen atoms, which are from separate first-order PBE0 runs in our DFT code.", "thermal_terms": "Ideal gases at 1 bar, of rigid rotors with unscaled harmonic vibrations, each in one conformer. The entropy of modes under about 100 cm⁻¹ is damped by Grimme's formula. All the methods share these terms.", "rates": "Transition-state theory from the free reactants over each saddle, with Eckart's tunnelling. That is in series with their meeting, as hard spheres 5 Å across, and with the products' parting, by detailed balance with such a meeting (or for a single product, with its falling apart at kT/h). They're forward rates, in the limit of high pressure, with any complex in a steady state. An error of 10 kJ/mol changes one eightfold at 300 °C. The shared entropies' error can be tenfold too, and isn't in the spread."}, "known_errors": ["Against measurements on small molecules, ωB97M-V missed three of our five marks. Its reaction enthalpies are off by 7 kJ/mol on average (8%) in 27 cases with no transition metal, which passed, and by 20 (24%) in 14 with one, which missed. Its 16 rates of abstraction are off threefold on average, which passed. Its 12 other rates are off twentyfold, and their changes between like cases by 106%, which missed. The worst are its only two of transition metals: Ti(NMe2)4 with NH3 is ten million times too slow, for no known reason, and Fe(CO)4 with H2, which changes spin, 20,000 times too fast. Its 20 activation energies are off by 7 kJ/mol (42%), which missed. In that order CCSD(T), which lacks that Ti case, is off by 6%, 16%, elevenfold, eightfold and 21%. Four more cases have no calculated rate. Nearly all the rates are of silanes and germanes, and none is of Mo, W, Ru, Rh or Ir, nor of an exchange between centres, a silylation, an addition to an oxo or a transfer of O.", "In 47 random cases with a rate, most of them small, a separate search from other random starts gave one over ten times higher in 1 (2%), by 300,000 times, and over ten times lower in 2.", "DFT refines only the potential's lowest saddle for a stage, unless that fails. "], "molecules": {"Ir(C2H4)2Cp": {"spin": "singlet", "reacting_bonds": ["Ir–C 2.19 Å, order 0.46; summed over that group's 5 donor atoms, 1.98"], "charges_e": ["Ir +0.20"], "dipole_D": 1.51, "symmetry_number": 1}, "N2H4": {"spin": "singlet", "reacting_bonds": ["H–N 1.02 Å, order 0.99"], "dipole_D": 2.04, "symmetry_number": 2}, "Ir(NH2NH)(C2H4)2": {"spin": "singlet", "reacting_bonds": ["Ir–N 2.02 Å, order 0.78; summed over that group's 2 donor atoms, 1.30"], "charges_e": ["Ir +0.12"], "dipole_D": 3.35, "symmetry_number": 1}, "CpH": {"spin": "singlet", "reacting_bonds": ["H–C 1.11 Å, order 0.92"], "dipole_D": 0.49, "symmetry_number": 2}}, "reaction_enthalpy_at_298_K_kJ_mol": {"ωB97M-V": 138.4, "PW6B95-D3(BJ)": 134.7, "PBE0-D3(BJ)": 131.3, "r²SCAN-D4": 110.2, "range": "28.2 kJ/mol, 22% of their mean size", "signs": "agree"}, "of_which_zero_point_kJ_mol": -3.7, "reaction_entropy_at_298_K_J_mol_K": 7.9, "ωB97M-V_reaction_free_energy_at_1_bar_kJ_mol": {"100 °C": 135.1, "200 °C": 133.7, "300 °C": 132.3, "400 °C": 130.8}, "paths": [{"whole_spin": "singlet", "tries": 248, "path": "The lowest found. A lower one may exist.", "stages": [{"saddle_between": "the reactants' complex and the products' complex, by descents on the potential, whose saddle is like this one", "imaginary_mode_cm-1": "596i", "enthalpy_over_the_free_reactants_at_298_K_kJ_mol": {"ωB97M-V": 148.7, "PW6B95-D3(BJ)": 143.6, "PBE0-D3(BJ)": 130.0, "r²SCAN-D4": 101.4, "range": "47.3 kJ/mol, 36% of their mean size", "signs": "agree"}, "of_which_zero_point_kJ_mol": -3.9, "entropy_at_298_K_J_mol_K": -182.4, "parting": ["Ir–C 2.27 Å, order 0.42; summed over that group's 5 donor atoms, 0.91", "H–N 1.54 Å, order 0.21"], "forming": ["Ir–N 2.05 Å, order 0.65; summed over that group's 2 donor atoms, 0.72", "H–C 1.22 Å, order 0.69"], "charge_on_the_first_reactants_atoms_e": 0.06, "structure_Å": "Ir 0.00 0.00 0.00; C 1.74 -1.20 0.46; H 2.43 -0.70 1.15; H 2.22 -1.59 -0.44; C 0.57 -1.82 0.94; H 0.31 -1.79 2.00; H 0.16 -2.70 0.43; C -0.41 -1.20 -1.70; H -1.45 -1.08 -2.04; H -0.11 -2.24 -1.58; C 0.56 -0.21 -2.01; H 0.28 0.68 -2.58; H 1.61 -0.50 -2.14; C -0.87 1.13 2.05; H -1.62 0.49 2.51; C 0.51 0.87 2.03; H 1.01 0.08 2.58; C 1.18 2.08 1.56; H 2.26 2.17 1.40; C 0.25 3.07 1.39; H 0.46 4.08 1.02; C -1.10 2.52 1.59; H -1.89 3.12 2.06; N -1.42 1.29 -0.72; H -1.38 2.33 0.42; H -1.35 1.53 -1.70; N -2.78 0.85 -0.54; H -2.80 -0.16 -0.42; H -3.11 1.23 0.35"}], "lowest_complexes_found": [{"what": "the products' complex", "enthalpy_over_the_free_reactants_at_298_K_kJ_mol": {"ωB97M-V": 62.3, "PW6B95-D3(BJ)": 67.3, "PBE0-D3(BJ)": 52.3, "r²SCAN-D4": 27.8, "range": "39.5 kJ/mol, 75% of their mean size", "signs": "agree"}, "entropy_at_298_K_J_mol_K": -198.8, "parting": ["Ir–C 2.17 Å, order 0.60; summed over that group's 5 donor atoms, 1.30", "H–N 2.61 Å, order 0.00"], "forming": ["Ir–N 2.05 Å, order 0.76; summed over that group's 2 donor atoms, 1.23", "H–C 1.10 Å, order 0.92"], "charge_on_the_first_reactants_atoms_e": -0.12}]}], "rates": {"°C": [100, 200, 300, 400], "log10_rate_constant_cm3_per_molecule_and_s": {"ωB97M-V": [-36.7, -32.1, -29.1, -26.9], "PW6B95-D3(BJ)": [-35.9, -31.5, -28.6, -26.5], "PBE0-D3(BJ)": [-34.3, -30.2, -27.5, -25.6], "r²SCAN-D4": [-30.1, -26.9, -24.8, -23.3], "range": [6.6, 5.2, 4.3, 3.6]}, "ωB97M-V_log10_chance_per_collision": [-27.3, -22.8, -19.8, -17.7], "ωB97M-V_limited_at_300_°C_by": "a saddle", "ωB97M-V_tunnelling_factor_at_the_highest_saddle": [1.2, 1.1, 1.1, 1.1]}, "run_times": ["search over shapes, conformers and spins, with the learned potential OrbMol-v2, 4 runs (6 to 23 atoms): 16 to 173 s each on 4 vCPUs (AMD EPYC, Intel Xeon).", "ωB97X-D3(BJ) relaxations and vibrations, and single points in four functionals, in PySCF, 2 runs (18 to 23 atoms): 1,289 to 2,157 s each on 8 vCPUs (AMD EPYC).", "ωB97X-D3(BJ) relaxations and vibrations, and single points in four functionals, in PySCF, 2 runs (6 to 11 atoms): 35 to 154 s each on 4 vCPUs (AMD EPYC).", "search for a reaction's path, with the learned potential OrbMol-v2, 2 runs (29 atoms): 2,183 to 2,522 s each on 16 vCPUs (AMD EPYC).", "ωB97X-D3(BJ) saddle search and vibrations, and single points in four functionals, in PySCF (29 atoms): 2,253 s on 16 vCPUs (AMD EPYC).", "ωB97X-D3(BJ) relaxation of a complex, its vibrations, and single points in four functionals, in PySCF (29 atoms): 2,961 s on 16 vCPUs (AMD EPYC)."]}